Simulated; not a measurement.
{"material": "P-62m TaN(10-11) on F-43m SiGe(110)", "family": "metals on semiconductors and insulators", "design": {"substrate": "SiGe", "film": "TaN", "fit": 1}, "method": "One abrupt interface between two stoichiometric slabs in vacuum, at 0 K, with the film strained to the substrate. Indices are on the axes of each space group's standard setting. Each crystal was relaxed beforehand in r²SCAN+rVV10 in VASP. The learned potential PET-MAD ranked its faces and endings, and with D3 chose the arrangement, and but for magnetic metals and some other magnets set the film's thinning and inner displacements and each slab's far face, which DFT holds as they are. r²SCAN+rVV10 in our DFT code (PAW, 480 eV, dipole correction) relaxed up to 6 Å on each side of the interface, and the same atoms of each slab alone, for up to three pairs of endings. The values are those of the pair with the highest work of separation less the cost of its two cuts, which is the potential's less what the bare slabs gain in DFT. Band edges are those of the unstrained bulk crystals in HSE06, plus any spin–orbit shift from r²SCAN in VASP, lined up by the atoms' potentials in each slab's middle, and followed to the interface along any field there.", "check_against_measurements": {"summary": "The barriers were compared with published measurements on 249 pairs, whatever face was measured and with a pair's two barriers related by its measured gap, and were 0.45 eV off for electrons and 0.53 for holes (root mean square), with the largest misses on wide gaps. Their differences between two substrates under one metal beat predicting none, though for electrons only narrowly without the gaps of over 5 eV, but those between two metals on one substrate didn't: they were 0.44 eV off against 0.38, though 70% of those measured at 0.2 eV or more had the right sign. The works were compared with those of 62 pairs, mostly from liquid drops on ceramics or glass and then raised by 28% (the median by which the solid metals' calculated surface energies exceed their liquids' measured surface tensions), and were 0.76 J/m² too high on average, most of all on nitrides, SiC and diamond, and their differences were worse than predicting none (1.04 against 0.54 J/m²). The dipole is unchecked. Where two metals' barriers were calculated to differ by 0.65 eV or more, the measured difference was typically a third of that, so a ranking of metals is the calculation's, and may not hold in real contacts. The 25 electron barriers that were calculated at 0.6 eV or less, with 1.5 eV or more for holes, were 0.5 eV too low on average. About a fifth of the library was added after this comparison: most of its magnets, ordered alloys and semimetals, every crystal of over 24 atoms, and those with Pr, Nd or a noble gas. Eleven electron barriers with those metals, seven of them Cr's, were then 0.77 eV off, or 0.43 without Cr on BN, which was 2.2 eV too low. Three more were stopped unfinished.", "properties": {"electron barrier": {"bar": "missed, with an error in a change of substrate of 0.63 eV, against a bar of 0.40 and 1.31 for predicting no change", "least_change_taken_as_resolved": "0.65 eV"}, "hole barrier": {"bar": "missed, with an error in a change of substrate of 0.80 eV, against a bar of 0.40 and 1.71 for predicting no change", "least_change_taken_as_resolved": "0.8 eV"}}, "failed": {"a barrier's change between two metals on one substrate": "an error of 0.44 eV, against a bar of 0.40 and 0.38 for predicting no change", "work of separation": "an error in a change of 1.04 J/m², against a bar of 0.45 and 0.54 for predicting no change"}}, "known_limit": "Against measurements of liquid metals on crystals with a gap, this method's works of separation did worse than predicting no change. They are those of ideal, clean faces, and can be many times the measured ones, above all on diamond, SiC and nitrides. Our DFT code often warns that a k-mesh, which is shifted off Γ, lacks the crystal's symmetry. For 107 bulk crystals with that warning, the HSE06 gaps were within 0.1 eV of VASP's. Its effect on the slabs is untested.", "warnings": ["Nothing tests how far the two crystals would react in time, or whether this interface could be grown. Other faces, endings or oxygen contents can give very different values."], "caution": "Some of these results are doubtful; see the notes after them.", "substrate": {"formula": "SiGe", "space_group": "F-43m", "lattice_lengths_A": [5.53, 5.53, 5.53], "face": "(110)", "cells_in_the_ending": 1, "outer_planes_before_relaxing": "SiGe, SiGe at 2.0 Å", "on_the_relaxed_bare_face": "each element's outermost atom lies at a depth of 0.0 Å for Ge and 0.8 Å for Si", "hse06_gap_eV": 1.01, "r2scan_rvv10_gap_without_spin_orbit_coupling_eV": 0.72, "spin_orbit_coupling_included": true, "bare_ionisation_energy_eV": 5.16, "bare_electron_affinity_eV": 4.15}, "film": {"formula": "TaN", "space_group": "P-62m", "lattice_lengths_A": [5.193, 5.193, 2.905], "face": "(10-11)", "cells_in_the_ending": 1, "outer_planes_before_relaxing": "N, Ta at 0.6 Å, TaN at 1.0 Å, Ta at 1.4 Å", "on_the_relaxed_bare_face": "each element's outermost atom lies at a depth of 0.0 Å for N and 0.5 Å for Ta", "note": "The lattice lengths are the unstrained crystal's, and the bare levels the strained film's.", "bare_work_function_eV": 4.03}, "fit": "3 cells of TaN(10-11) on 4 of SiGe(110), with [01-1-1] along [1-1-1], in 86.5 Å² and 194 atoms; the film is strained by +3.3% and +0.4% in the plane and −0.8% along its normal", "values": {"electron_barrier_eV": 0.53, "hole_barrier_eV": 0.48, "work_of_separation_J_per_m2": 2.44, "shortest_distance_across_A": 1.79, "interface_dipole_eV": -0.65}, "standard_errors": {}, "definitions": {"electron_barrier_eV": "The substrate's conduction edge less the Fermi level.", "hole_barrier_eV": "The Fermi level less the substrate's valence edge.", "work_of_separation_J_per_m2": "The energy to part the interface into two relaxed slabs, with the film still strained.", "shortest_distance_across_A": "The shortest distance between an atom of the substrate and one of the film.", "interface_dipole_eV": "How far joining raises the film's levels against the substrate's, from where a common vacuum level puts them."}, "search": ["the learned potential PET-MAD, with D3's dispersion, relaxed 32 placings, and has a work of separation of 2.42 J/m² for this one", "SiGe ends, before relaxing and in one cell of its face, in SiGe, SiGe at 2.0 Å", "TaN ends, before relaxing and in one cell of its face, in N, Ta at 0.6 Å, TaN at 1.0 Å, Ta at 1.4 Å", "the far face of SiGe, away from the interface, is capped with hydrogen, which the count of atoms includes"], "other_endings": [], "bonding": "shortest distance across 1.79 Å (N–Si, the film's atom first); contacts within 1.17 times their covalent radii and 0.7 Å of both atoms' shortest: N–Si 2.3 per nm² at 1.79 Å, Ta–Ge 8.1 per nm² at 2.50–3.32 Å, Ta–Si 3.5 per nm² at 2.51–3.01 Å", "structure": {"cell_A": [[7.821, 5.53, 0.0], [-7.821, 5.53, 0.0], [0.0, 0.0, 50.4]], "symbols": "Ge Si Ge Si Ge Si Ge Si Ge Si Ge Si Ge Si Ge Si Ge Si Ge Si Ge Si Ge Si H H Ge Si Ge Si Ge Si Ge Si Ge Si Ge Si Ge Si Ge Si Ge Si Ge Si Ge Si Ge Si H H Ge Si Ge Si Ge Si Ge Si Ge Si Ge Si Ge Si Ge Si Ge Si Ge Si Ge Si Ge Si H H Ge Si Ge Si Ge Si Ge Si Ge Si Ge Si Ge Si Ge Si Ge Si Ge Si Ge Si Ge Si H H N Ta Ta N Ta N N Ta Ta N Ta N N Ta Ta N Ta N N Ta Ta N Ta N N Ta Ta N Ta N N Ta Ta N Ta N N Ta Ta N Ta N N Ta Ta N Ta N N Ta Ta N Ta N N Ta Ta N Ta N N Ta Ta N Ta N N Ta Ta N Ta N N Ta Ta N Ta N N Ta Ta N Ta N N Ta Ta N Ta N", "substrate_atoms": 104, "positions_from_the_learned_potential_A": [[-1.95, 8.28, 8.61], [0.01, 6.93, 8.6], [-3.9, 5.53, 10.53], [5.87, 4.15, 10.53], [-1.95, 8.3, 12.49], [-3.91, 6.91, 12.48], [-3.91, 5.53, 14.44], [-1.96, 9.68, 14.44], [-1.96, 8.3, 16.4], [-3.91, 6.91, 16.4], [3.91, 5.53, 18.35], [5.87, 4.15, 18.35], [-1.96, 8.3, 20.31], [-3.91, 6.91, 20.31], [-3.91, 5.53, 22.26], [5.87, 4.15, 22.26], [-1.96, 8.3, 24.22], [-3.91, 6.91, 24.22], [-3.89, 5.58, 26.22], [5.83, 4.13, 26.2], [-2.01, 8.3, 28.2], [-3.91, 6.83, 28.29], [-3.81, 5.42, 30.27], [-1.71, 9.66, 30.17], [-1.95, 9.17, 7.36], [0.01, 6.05, 7.39], [1.96, 2.75, 8.61], [-3.9, 6.93, 8.6], [-7.81, 5.53, 10.53], [1.96, 4.15, 10.53], [1.96, 2.77, 12.49], [0.0, 1.38, 12.48], [0.0, 0.0, 14.44], [1.96, 4.15, 14.44], [1.96, 2.77, 16.4], [-0.0, 1.38, 16.4], [-0.0, 5.53, 18.35], [1.96, 4.15, 18.35], [1.96, 2.77, 20.31], [0.0, 1.38, 20.31], [0.0, 0.0, 22.26], [1.96, 4.15, 22.26], [1.96, 2.77, 24.22], [0.0, 1.38, 24.22], [-0.02, 11.04, 26.15], [1.97, 4.1, 26.23], [1.97, 2.71, 28.23], [0.03, 1.38, 28.07], [-0.02, 0.23, 30.11], [1.8, 4.09, 30.2], [1.96, 3.64, 7.36], [-3.9, 6.05, 7.39], [1.96, 8.28, 8.61], [3.92, 6.93, 8.6], [0.01, 5.53, 10.53], [-5.86, 4.15, 10.53], [1.96, 8.3, 12.49], [0.0, 6.91, 12.48], [0.0, 5.53, 14.44], [1.96, 9.68, 14.44], [1.96, 8.3, 16.4], [0.0, 6.91, 16.4], [-0.0, 11.06, 18.35], [1.96, 9.68, 18.35], [1.96, 8.3, 20.31], [0.0, 6.91, 20.31], [0.0, 5.53, 22.26], [1.96, 9.68, 22.26], [1.96, 8.3, 24.22], [0.0, 6.91, 24.22], [0.0, 5.47, 26.11], [-5.85, 4.2, 26.12], [1.96, 8.28, 27.98], [-0.04, 6.98, 27.94], [0.06, 5.66, 29.82], [1.58, 9.51, 29.97], [1.96, 9.17, 7.36], [3.92, 6.05, 7.39], [-1.95, 2.75, 8.61], [0.01, 1.4, 8.6], [3.92, 5.53, 10.53], [-1.95, 4.15, 10.53], [-1.95, 2.77, 12.49], [3.91, 6.91, 12.48], [3.91, 5.53, 14.44], [-1.96, 4.15, 14.44], [-1.96, 2.77, 16.4], [3.91, 6.91, 16.4], [-3.91, 5.53, 18.35], [-1.96, 4.15, 18.35], [-1.96, 2.77, 20.31], [3.91, 6.91, 20.31], [3.91, 5.53, 22.26], [-1.96, 4.15, 22.26], [-1.96, 2.77, 24.22], [3.91, 6.91, 24.22], [3.89, 5.53, 26.17], [-1.98, 4.14, 26.18], [-1.93, 2.71, 28.09], [3.9, 6.91, 28.12], [3.58, 5.64, 30.07], [-1.85, 4.04, 30.05], [-1.95, 3.64, 7.36], [0.01, 0.52, 7.39], [-6.55, 6.38, 43.04], [-5.6, 4.74, 42.44], [-2.97, 2.36, 42.16], [-0.98, 2.6, 42.25], [-2.99, 6.07, 41.79], [-3.92, 4.0, 41.31], [-6.57, 4.89, 40.69], [2.26, 8.53, 40.19], [-5.56, 6.45, 39.79], [-3.52, 6.42, 39.78], [-2.96, 4.3, 39.39], [3.86, 7.94, 38.84], [-1.36, 3.28, 38.3], [-2.95, 6.9, 37.76], [-5.58, 4.79, 37.36], [-3.55, 4.79, 37.36], [-2.95, 2.68, 36.96], [-6.58, 6.31, 36.44], [-1.34, 1.65, 35.88], [-2.95, 5.29, 35.35], [2.26, 8.69, 34.91], [-3.52, 3.17, 34.96], [-5.58, 6.58, 34.57], [-6.59, 4.67, 34.03], [-3.95, 5.57, 33.5], [-2.95, 3.58, 32.96], [-0.31, 1.63, 32.44], [1.67, 1.5, 32.59], [-5.55, 4.99, 32.22], [-1.38, 3.19, 31.54], [-1.34, 6.38, 43.04], [-0.38, 4.74, 42.44], [2.25, 2.36, 42.16], [-3.59, 8.13, 42.25], [2.23, 6.07, 41.79], [1.29, 4.0, 41.31], [-1.36, 4.89, 40.69], [-0.35, 3.0, 40.19], [-0.35, 6.45, 39.79], [1.69, 6.42, 39.78], [2.25, 4.3, 39.39], [1.25, 2.41, 38.84], [3.85, 3.28, 38.3], [2.27, 6.9, 37.76], [-0.36, 4.79, 37.36], [1.66, 4.79, 37.36], [2.25, 2.69, 36.96], [-1.35, 6.32, 36.42], [-3.97, 7.18, 35.89], [2.25, 5.28, 35.33], [-0.36, 3.18, 34.93], [1.67, 3.17, 34.95], [-0.34, 6.6, 34.52], [-1.36, 4.71, 34.01], [1.32, 5.61, 33.38], [2.27, 3.56, 32.9], [-2.95, 7.07, 32.47], [-0.96, 7.06, 32.57], [-0.29, 4.93, 32.18], [3.93, 3.1, 31.81], [3.88, 6.38, 43.04], [4.83, 4.74, 42.44], [-0.36, 7.89, 42.16], [1.63, 8.13, 42.25], [-0.38, 0.53, 41.79], [-1.32, 9.53, 41.31], [3.85, 4.89, 40.69], [-2.95, 8.53, 40.19], [4.87, 6.45, 39.79], [-0.91, 0.89, 39.78], [-0.36, 9.83, 39.39], [-1.36, 7.94, 38.84], [1.25, 8.81, 38.3], [-0.34, 1.37, 37.76], [4.85, 4.79, 37.36], [-0.94, 10.32, 37.36], [-0.35, 8.22, 36.95], [3.86, 6.31, 36.43], [1.26, 7.19, 35.86], [-0.35, 10.81, 35.32], [-2.96, 8.7, 34.95], [-0.93, 8.7, 34.91], [4.89, 6.59, 34.56], [3.85, 4.68, 34.06], [6.53, 5.6, 33.4], [-0.33, 9.1, 32.86], [2.35, 7.15, 32.44], [4.32, 7.08, 32.61], [4.86, 4.93, 32.22], [1.34, 8.68, 31.5]], "relaxed_positions_A": [[-1.95, 8.28, 8.61], [0.01, 6.93, 8.6], [-3.9, 5.53, 10.53], [5.87, 4.15, 10.53], [-1.95, 8.3, 12.49], [-3.91, 6.91, 12.48], [-3.91, 5.53, 14.44], [-1.96, 9.68, 14.44], [-1.96, 8.3, 16.4], [-3.91, 6.91, 16.4], [3.91, 5.53, 18.35], [5.87, 4.15, 18.35], [-1.96, 8.3, 20.31], [-3.91, 6.91, 20.31], [-3.91, 5.53, 22.26], [5.87, 4.15, 22.26], [-1.96, 8.3, 24.22], [-3.91, 6.91, 24.22], [-3.9, 5.57, 26.21], [5.83, 4.14, 26.18], [-2.03, 8.31, 28.18], [-3.92, 6.81, 28.28], [-3.79, 5.37, 30.31], [-1.89, 9.8, 30.04], [-1.95, 9.17, 7.36], [0.01, 6.05, 7.39], [1.96, 2.75, 8.61], [-3.9, 6.93, 8.6], [-7.81, 5.53, 10.53], [1.96, 4.15, 10.53], [1.96, 2.77, 12.49], [0.0, 1.38, 12.48], [0.0, 0.0, 14.44], [1.96, 4.15, 14.44], [1.96, 2.77, 16.4], [0.0, 1.38, 16.4], [0.0, 5.53, 18.35], [1.96, 4.15, 18.35], [1.96, 2.77, 20.31], [0.0, 1.38, 20.31], [0.0, 0.0, 22.26], [1.96, 4.15, 22.26], [1.96, 2.77, 24.22], [0.0, 1.38, 24.22], [-0.03, 11.03, 26.14], [1.98, 4.12, 26.23], [1.97, 2.71, 28.22], [0.04, 1.37, 28.05], [-0.08, 0.24, 30.12], [1.8, 4.05, 30.2], [1.96, 3.64, 7.36], [-3.9, 6.05, 7.39], [1.96, 8.28, 8.61], [3.92, 6.93, 8.6], [0.01, 5.53, 10.53], [-5.86, 4.15, 10.53], [1.96, 8.3, 12.49], [0.0, 6.91, 12.48], [0.0, 5.53, 14.44], [1.96, 9.68, 14.44], [1.96, 8.3, 16.4], [0.0, 6.91, 16.4], [0.0, 11.06, 18.35], [1.96, 9.68, 18.35], [1.96, 8.3, 20.31], [0.0, 6.91, 20.31], [0.0, 5.53, 22.26], [1.96, 9.68, 22.26], [1.96, 8.3, 24.22], [0.0, 6.91, 24.22], [-0.0, 5.49, 26.13], [-5.86, 4.2, 26.12], [1.97, 8.3, 28.0], [-0.03, 7.01, 27.97], [0.16, 5.72, 29.87], [1.58, 9.54, 29.99], [1.96, 9.17, 7.36], [3.92, 6.05, 7.39], [-1.95, 2.75, 8.61], [0.01, 1.4, 8.6], [3.92, 5.53, 10.53], [-1.95, 4.15, 10.53], [-1.95, 2.77, 12.49], [3.91, 6.91, 12.48], [3.91, 5.53, 14.44], [-1.96, 4.15, 14.44], [-1.96, 2.77, 16.4], [3.91, 6.91, 16.4], [-3.91, 5.53, 18.35], [-1.96, 4.15, 18.35], [-1.96, 2.77, 20.31], [3.91, 6.91, 20.31], [3.91, 5.53, 22.26], [-1.96, 4.15, 22.26], [-1.96, 2.77, 24.22], [3.91, 6.91, 24.22], [3.9, 5.55, 26.17], [-1.98, 4.15, 26.17], [-1.9, 2.73, 28.09], [3.92, 6.92, 28.14], [3.46, 5.75, 30.13], [-1.81, 4.06, 30.08], [-1.95, 3.64, 7.36], [0.01, 0.52, 7.39], [-6.51, 6.36, 43.06], [-5.55, 4.73, 42.46], [-2.92, 2.34, 42.18], [-0.93, 2.59, 42.27], [-2.94, 6.05, 41.81], [-3.88, 3.99, 41.33], [-6.53, 4.87, 40.71], [2.31, 8.51, 40.21], [-5.52, 6.43, 39.81], [-3.48, 6.4, 39.8], [-2.92, 4.28, 39.41], [3.9, 7.93, 38.86], [-1.32, 3.26, 38.32], [-2.9, 6.89, 37.78], [-5.53, 4.78, 37.38], [-3.51, 4.77, 37.38], [-2.91, 2.66, 36.98], [-6.55, 6.29, 36.45], [-1.31, 1.63, 35.9], [-2.92, 5.26, 35.37], [2.29, 8.68, 34.96], [-3.48, 3.14, 34.98], [-5.54, 6.57, 34.59], [-6.56, 4.66, 34.06], [-3.92, 5.54, 33.54], [-2.92, 3.59, 32.97], [-0.27, 1.62, 32.51], [1.71, 1.5, 32.6], [-5.51, 4.97, 32.25], [-1.37, 3.19, 31.58], [-1.29, 6.36, 43.06], [-0.34, 4.73, 42.46], [2.29, 2.34, 42.18], [-3.54, 8.12, 42.27], [2.27, 6.05, 41.81], [1.34, 3.99, 41.33], [-1.31, 4.87, 40.71], [-0.3, 2.98, 40.21], [-0.3, 6.43, 39.81], [1.74, 6.4, 39.8], [2.29, 4.28, 39.41], [1.29, 2.4, 38.86], [3.9, 3.26, 38.32], [2.31, 6.89, 37.78], [-0.32, 4.78, 37.38], [1.71, 4.77, 37.38], [2.3, 2.66, 36.98], [-1.32, 6.3, 36.44], [-3.93, 7.15, 35.92], [2.29, 5.25, 35.34], [-0.32, 3.17, 34.97], [1.72, 3.15, 34.98], [-0.31, 6.57, 34.54], [-1.34, 4.7, 34.04], [1.35, 5.57, 33.42], [2.33, 3.54, 32.92], [-2.94, 7.1, 32.56], [-0.93, 7.06, 32.61], [-0.29, 4.92, 32.19], [3.93, 3.08, 31.79], [3.92, 6.36, 43.06], [4.88, 4.73, 42.46], [-0.31, 7.87, 42.18], [1.67, 8.12, 42.27], [-0.34, 0.52, 41.81], [-1.27, 9.52, 41.33], [3.9, 4.87, 40.71], [-2.91, 8.51, 40.21], [4.91, 6.43, 39.81], [-0.87, 0.87, 39.8], [-0.31, 9.81, 39.41], [-1.31, 7.93, 38.86], [1.29, 8.79, 38.32], [-0.3, 1.36, 37.78], [4.9, 4.78, 37.38], [-0.9, 10.3, 37.38], [-0.3, 8.19, 36.97], [3.88, 6.29, 36.45], [1.29, 7.15, 35.89], [-0.31, 10.79, 35.34], [-2.92, 8.68, 35.0], [-0.87, 8.67, 34.96], [4.91, 6.56, 34.57], [3.88, 4.66, 34.08], [6.56, 5.56, 33.42], [-0.3, 9.07, 32.92], [2.38, 7.09, 32.44], [4.37, 7.05, 32.63], [4.89, 4.88, 32.24], [1.34, 8.7, 31.55]], "largest_force_eV_per_A": 0.078}, "notes_on_the_results": {"warnings": ["Alone, the slab of SiGe has states deep in its gap, as a face that isn't fully reconstructed does. Its bare levels, the dipole and the work may therefore be far from a real surface's, and so may the line-up where the crystals hardly bond."]}, "run_times": ["structure search with the learned potential PET-MAD and D3 (194 atoms): 296 s on 16 vCPUs (AMD EPYC).", "r²SCAN+rVV10 potentials and edges of a bulk crystal in our DFT code (2 atoms): 3 s on 16 vCPUs (AMD EPYC).", "HSE06 band edges of a bulk crystal in our DFT code (2 atoms): 4 s on 16 vCPUs (AMD EPYC).", "r²SCAN+rVV10 relaxation of a slab in our DFT code, 3 runs (90 to 194 atoms): 104 to 738 s each on 16 vCPUs (AMD EPYC, Intel Xeon).", "r²SCAN+rVV10 single point of a slab in our DFT code (194 atoms): 357 s on 60 vCPUs (Intel Xeon).", "r²SCAN+rVV10 single point of a slab in our DFT code, 2 runs (90 to 104 atoms): 132 to 208 s each on 16 vCPUs (AMD EPYC, Intel Xeon)."]}